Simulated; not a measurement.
{"formula": "AuSiF6", "space_group": "P-1", "property": "band gap", "method": {"name": "HSE06, without phonons or spin–orbit coupling, but for the values that name the coupling", "program": "dft", "known_error": "We have no test on such magnets, and in our tests on 44 magnetic insulators of 3d metals HSE06 missed the measured gap by 0.7 eV on average."}, "notes": ["Whether the gap is direct is judged in the zone of the magnetic cell, which is twice as large as the crystal's primitive cell and folds its bands.", "That is with the moments along c, and is only an estimate, since a magnet's band edges may be other states in the two methods.", "The remaining notes are on the crystal's structure and ground state.", "r²SCAN can choose the wrong magnetic order, or give one to a crystal that really has none."], "caution": "The crystal's structure or ground state is in some doubt; see the notes after the results.", "values": {"band_gap_eV": 3.24, "gap_type": "direct", "least_direct_gap_eV": 3.24, "band_gap_with_spin_orbit_eV": 3.11, "sizes_of_the_largest_moments_within_atomic_spheres_μB": {"Au": 0.65}}, "structure": {"cell": {"a": 4.813, "b": 5.432, "c": 5.123, "alpha": 66.88, "beta": 89.76, "gamma": 58.04}, "sites": [["Au", "1a", 0, 0, 0], ["Si", "1f", 0.5, 0, 0.5], ["F", "2i", 0.1296, 0.1753, 0.2501], ["F", "2i", 0.2623, 0.1602, 0.7162], ["F", "2i", 0.4837, 0.3345, 0.3256]], "relaxed_in": "r²SCAN", "starting_structure": "a guess, made by putting other elements into a known structure and scaling its cell"}, "ground_state": {"method": "r²SCAN", "program": "dft", "energy_above_hull_meV_per_atom": 54, "band_gap_eV": 1.62, "band_gap_with_spin_orbit_eV": 1.49, "magnetic_order": "antiferromagnetic"}, "notes_on_the_results": {"notes": ["The gap with spin–orbit coupling is HSE06's, less the 0.13 eV that the coupling takes from the gap in r²SCAN on this structure.", "The remaining notes are on the crystal's structure and ground state.", "The crystal's relaxation moved far from the starting structure."]}, "run_times": {"this_property": ["HSE06 single point with band energies (16 atoms, 40 k-points, bands at 8 k-points, spin-polarised): 44 s on 16 vCPUs (AMD EPYC)."]}}